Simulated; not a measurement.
{"title": "Diffusion of Zn through C49 TiSi₂, as an interstitial", "series": ["Guests in C49 TiSi₂, between the sites", "Zn in silicides, between the sites"], "method": "Plane-wave PAW DFT in our DFT code, in a neutral periodic cell of the ideal crystal, of fixed size, at 0 K, with no zero-point energy or spin–orbit coupling. The learned potential PET-OMat-S 1.0 proposed starting structures, and gives none of the values. r²SCAN relaxed them with quicker settings: a 2×2×2 k-mesh, a smearing of 0.2 eV, coarser grids, larger cores for a host's late metals, and plane waves that fade out around 390 eV. r²SCAN's energies are single points at those structures, on a 5×5×5 mesh (interpolated from a coarser one) with that cutoff at 390 eV and a search for lower electronic and magnetic states, and are extrapolated from a smearing of 0.1 eV to none. PBEsol, RPBE and optB86b-vdW gave single points on the coarse mesh, with spin only where r²SCAN has moments and with those structures stretched to each one's own lattice, and take r²SCAN's correction for the mesh.", "search": "The potential found 15 forms and tried 96 paths between them. r²SCAN then made 18 relaxations, screened the saddles that could matter by single points, and made 12 climbing-image elastic bands, from bent starts. No saddle's vibrations were calculated. The search lets the guest push out a host atom that stays near, but adds no other defect to the ideal crystal. This is diffusion through the perfect lattice, while in a real film grain boundaries are often much faster.", "definitions": "The migration barrier is the highest saddle of the lowest path found on which the guest can travel without end, over the defect's lowest form. The highest saddle over the guest's own element is the solution energy plus the barrier. The guest comes from hexagonal close-packed Zn. A relaxation volume is by how much the defect would swell the crystal at a fixed shape (which the bulk modulus also assumes), and directions are on the conventional cell's three axes.", "known_errors": "Interstitials' barriers in compounds haven't been checked against measurements. In tests, a final mesh 1.6 times as dense moved 9 barriers by 0.01 eV on average (0.4% of their size, and 0.03 eV at most), and 21 vacancies' formation energies by 0.03 eV on average (1.4% of their size, and 0.13 eV at most). Cells of twice the size moved 14 barriers by 0.09 eV on average (3.0% of their size, and 0.39 eV at most), and 12 vacancies' formation energies by 0.07 eV on average (2.3% of their size, and 0.29 eV at most). VASP in our DFT code's place moved 7 barriers by 0.01 eV on average (0.3% of their size, and 0.02 eV at most), and 4 vacancies' formation energies by 0.01 eV on average (0.3% of their size, and 0.02 eV at most). The search can miss a lower path or form. Of 53 routes that a test searched again, twice as hard and with other potentials, 4 ended with a saddle or a resting form over 0.1 eV lower, and 2 with one that much higher, by up to 23% of the barrier. ", "host": {"name": "C49 TiSi₂", "structure": "ZrSi₂ type (C49)", "space_group": "Cmcm (63)", "r²SCAN lattice constants, Å": [3.527, 13.514, 3.565], "r²SCAN bulk modulus, GPa": 139, "supercell": "120 sites, at least 13.2 Å from their images", "formation energy, eV per atom": {"r²SCAN": -0.55, "PBEsol": -0.67, "RPBE": -0.52, "optB86b-vdW": -0.57}, "r²SCAN mean Bader charges, e": {"Ti": 1.25, "Si": -0.62}, "r²SCAN chemical potentials, in eV from the pure elements'": {"Ti-rich (where Si vacancies cost nothing)": {"Ti": -0.25, "Si": -0.71}, "Si-rich": {"Ti": -1.66, "Si": 0.0}}}, "values": {"migration barrier, eV": {"r²SCAN": 1.61, "PBEsol": 1.61, "RPBE": 1.39, "optB86b-vdW": 1.55}, "solution energy, eV": {"r²SCAN": 3.58, "PBEsol": 3.64, "RPBE": 3.55, "optB86b-vdW": 3.57}, "highest saddle over the guest's own element, eV": {"r²SCAN": 5.19, "PBEsol": 5.24, "RPBE": 4.93, "optB86b-vdW": 5.12}, "directions": "That barrier is for travel along [1 0 0] or any equivalent.", "migration barrier within the (0 1 0) plane or any equivalent, eV": {"r²SCAN": 1.63, "PBEsol": 1.65, "RPBE": 1.48, "optB86b-vdW": 1.57}, "migration barrier in all three dimensions, eV": {"r²SCAN": 2.56, "PBEsol": 2.48, "RPBE": 2.18, "optB86b-vdW": 2.22}, "agreement": "r²SCAN, PBEsol, RPBE and optB86b-vdW put the migration barrier from 1.39 to 1.61 eV, a spread of 14% of r²SCAN's value."}, "rates": {"about": "Each is log₁₀ of a rate in s⁻¹, as ν exp(−E/kT) with that functional's energy. ν is 4.8 THz, the frequency in a sine-shaped well of the limiting hop's r²SCAN height, length and mass. That leaves out the entropy and the number of equivalent hops, which can add two or more decades, and an error of 0.1 eV is 0.75 decades at 400 °C.", "one interstitial's passages over the highest saddle": {"100 °C": {"r²SCAN": -9.0, "PBEsol": -9.0, "RPBE": -6.1, "optB86b-vdW": -8.3}, "400 °C": {"r²SCAN": 0.7, "PBEsol": 0.7, "RPBE": 2.3, "optB86b-vdW": 1.1}, "800 °C": {"r²SCAN": 5.1, "PBEsol": 5.1, "RPBE": 6.2, "optB86b-vdW": 5.4}}}, "the lowest form, in r²SCAN": {"form": "The guest lies off the sites, 1.76 Å from the nearest.", "guest's nearest atoms' distances, Å": {"Si": [2.19, 2.24, 2.24, 2.26, 2.26], "Ti": [2.76, 2.76, 2.76, 2.76, 2.81]}, "guest's Bader charge, e": -0.75, "guest's Bader volume, Å³": 12.8, "guest's moment, μB": 0.0, "relaxation volume, Å³": 20.4, "atoms around the guest (x y z from it, Å)": "Si 0.00 2.19 0.00; Si 2.05 -0.92 0.00; Si -2.05 -0.92 0.00; Si 0.00 -0.92 -2.06; Si 0.00 -0.92 2.06; Ti -1.76 1.15 -1.79; Ti 1.76 1.15 -1.79; Ti 1.76 1.15 1.79; Ti -1.76 1.15 1.79; Ti 0.00 -2.81 0.00"}, "the highest saddle, in r²SCAN": {"on a hop in which": "an atom of Si moves 1.72 Å and an atom of Si moves 1.72 Å", "guest's nearest atoms' distances, Å": {"Si": [2.42, 2.42, 2.48, 2.48, 3.07, 3.09, 3.09, 3.1], "Ti": [2.7, 2.74, 2.74, 2.77]}, "guest's moment, μB": 0.0, "relaxation volume, Å³": 24.3, "atoms around the guest (x y z from it, Å)": "Si 1.83 0.07 1.57; Si -1.83 0.07 1.57; Si -1.77 0.00 -1.73; Si 1.77 0.00 -1.73; Ti 0.00 -2.03 -1.78; Ti -1.83 2.05 0.02; Ti 1.83 2.04 0.02; Ti 0.00 -2.03 1.89; Si 0.00 2.54 -1.72; Si -1.74 -2.55 0.05; Si 1.74 -2.55 0.05; Si 0.00 2.50 1.83; Si 0.00 0.00 -3.50"}, "path": {"about": "Energies here are r²SCAN's with the quicker settings, over form A, which is the lowest with the final ones. These hops can be repeated without end, and each round advances the guest by 3.53 Å along [1 0 0] on average.", "forms": {"A": {"energy, eV": 0.0, "form": "The guest lies off the sites, 1.76 Å from the nearest."}, "B": {"energy, eV": 0.45, "form": "The guest is on a site of Si, 0.31 Å from its centre. An atom of Si (2.2 Å from the guest) lies off the sites, 2.21 Å from an atom of Si."}, "C": {"energy, eV": 0.76, "form": "The guest is on a site of Si, 0.09 Å from its centre. An atom of Si (4.1 Å from the guest) lies off the sites, 2.22 Å from an atom of Si."}}, "hops": [{"from": "A", "to": "B", "in which": "the guest moves 1.76 Å and an atom of Si moves 1.72 Å", "top, eV": 1.01}, {"from": "B", "to": "C", "in which": "an atom of Si moves 1.77 Å and an atom of Si moves 1.74 Å", "top, eV": 1.54}, {"from": "C", "to": "C", "in which": "an atom of Si moves 1.72 Å and an atom of Si moves 1.72 Å", "top, eV": 1.56}, {"from": "C", "to": "B", "in which": "an atom of Si moves 1.77 Å and an atom of Si moves 1.74 Å", "top, eV": 1.54}, {"from": "B", "to": "A", "in which": "the guest moves 1.76 Å and an atom of Si moves 1.72 Å", "top, eV": 1.01}]}, "run_times": ["r²SCAN relaxation of the perfect supercell, in our DFT code (120 atoms): 64 s on 16 vCPUs (AMD EPYC).", "r²SCAN single points at the full cutoff, on the fine mesh with a search for lower electronic states, and on the coarse mesh, in our DFT code, 8 runs (120 to 121 atoms): 25 to 37 s each on one H100.", "single points in PBEsol, RPBE, optB86b-vdW, in our DFT code, 2 runs (120 to 121 atoms): 12 to 31 s each on one H100.", "relaxations of a reference crystal or molecule in each functional, in our DFT code, 8 runs (2 to 8 atoms): 5 to 69 s each on 8 vCPUs (AMD EPYC).", "a search for forms and paths with the learned potential PET-OMat-S 1.0, which only proposes structures, 2 runs (121 atoms): 884 to 1,137 s each on 8 vCPUs (Intel Xeon).", "a stretch of the search for the lowest path, which is many r²SCAN relaxations and elastic bands, in our DFT code (121 atoms): 239 s on one H100."]}